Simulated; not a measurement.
{"material": "amorphous As₃₇Ga₁₂Te₂₈.₁Se₂₂.₉", "family": "chalcogenide glasses", "design": {"Ge": 0, "As": 37, "Sb": 0, "Si": 0, "Ga": 12, "chalcogens": {"Te": 55, "Se": 45}}, "nominal_atomic_percent": {"As": 37, "Ga": 12, "Te": 28.05, "Se": 22.95}, "method": "One small cell of this glass, which a learned potential quenched from the melt. r²SCAN-D3 in the DFT code relaxed the atoms without spin, in a cell whose volume the potential had set, and HSE06 was run on the result. A gap lies between a cell's highest filled and lowest empty levels at Γ. The gap without tail states leaves about four orbitals per hundred atoms out of each band. The formation energy is from the elements' crystals, with no correction. The quench is many orders of magnitude faster than any real melt's, and the glass has no hydrogen or pores, so a deposited film may be denser or lighter. This composition may crystallise or unmix when it is really melted. In tests r²SCAN-D3 lowered the potential's resting cells by 20 to 75 meV/atom, so the potential's structures are approximate.", "check_against_measurements": "None of these values has been checked against measurements.", "atoms_in_the_cell": {"As": 30, "Ga": 10, "Se": 19, "Te": 23}, "shows_crystalline_order": false, "formation_energy_ev_per_atom": -0.096, "r2scan_gap_ev": 0.859, "r2scan_gap_without_tail_states_ev": 1.374, "hse06_gap_ev": 1.27, "hse06_gap_without_tail_states_ev": 1.804, "relaxation": {"converged": true, "steps": 21, "energy_change_ev": -2.021, "largest_force_left_ev_per_angstrom": 0.06}, "structure_from_the_learned_potential": {"cubic_cell_side_angstrom": 13.55, "positions_angstrom": {"As": [[2.193, 3.498, 12.611], [2.034, 8.811, 11.549], [4.479, 1.063, 0.31], [1.628, 7.182, 8.342], [6.331, 13.059, 0.988], [4.035, 8.027, 2.573], [4.599, 9.739, 7.003], [12.997, 0.933, 12.771], [6.53, 7.756, 5.196], [0.249, 8.69, 9.77], [7.054, 8.667, 0.045], [0.197, 9.106, 3.095], [12.071, 7.441, 4.071], [11.116, 1.699, 1.974], [6.752, 5.393, 4.46], [7.309, 1.304, 2.419], [3.532, 10.224, 1.534], [8.814, 7.98, 6.102], [10.012, 1.954, 11.336], [11.568, 12.897, 8.548], [12.523, 12.518, 0.735], [1.068, 1.998, 0.791], [0.296, 5.196, 12.373], [6.897, 10.66, 7.409], [6.481, 13.02, 7.987], [4.021, 10.484, 9.271], [3.998, 12.82, 8.329], [2.387, 13.367, 0.673], [9.484, 0.163, 3.005], [9.047, 5.551, 5.407]], "Ga": [[2.584, 6.33, 1.47], [10.72, 3.065, 7.547], [3.235, 2.537, 5.933], [0.849, 4.01, 7.067], [4.665, 13.303, 4.581], [8.718, 5.7, 11.196], [8.692, 4.625, 1.212], [7.027, 7.86, 9.604], [12.772, 1.688, 5.596], [12.758, 9.999, 6.768]], "Se": [[9.3, 7.222, 9.459], [12.274, 4.084, 5.87], [3.221, 12.123, 6.149], [0.559, 5.177, 9.084], [2.678, 4.89, 5.795], [5.051, 2.567, 7.561], [10.712, 10.82, 7.775], [6.518, 10.305, 9.851], [0.959, 10.526, 8.429], [1.002, 7.368, 13.367], [10.742, 0.731, 6.628], [12.557, 7.583, 6.41], [10.103, 5.668, 13.123], [1.18, 1.563, 7.081], [13.03, 1.03, 3.325], [6.98, 6.026, 2.164], [3.544, 1.644, 3.745], [8.587, 4.104, 7.258], [3.843, 4.598, 0.355]], "Te": [[11.219, 8.738, 13.048], [4.916, 0.707, 11.238], [12.755, 4.635, 1.152], [5.468, 7.096, 7.558], [11.865, 3.112, 9.887], [8.878, 9.863, 12.096], [9.533, 13.206, 10.183], [1.073, 5.017, 3.191], [9.866, 12.333, 0.827], [6.318, 6.685, 11.948], [3.331, 6.893, 10.337], [9.84, 8.856, 3.871], [7.608, 2.535, 0.089], [4.971, 10.172, 12.885], [1.541, 13.212, 11.716], [7.95, 3.305, 10.397], [10.201, 3.832, 3.213], [12.907, 10.85, 12.276], [6.935, 0.492, 5.625], [13.239, 11.229, 4.506], [2.332, 8.442, 4.501], [5.548, 11.38, 2.932], [3.917, 2.929, 9.839]]}}, "structure_relaxed_by_dft": {"cubic_cell_side_angstrom": 13.55, "positions_angstrom": {"As": [[2.112, 3.724, 12.492], [2.035, 8.846, 11.52], [4.836, 1.31, 0.059], [1.448, 7.213, 8.339], [6.473, 13.091, 0.877], [3.922, 8.232, 2.521], [4.575, 9.554, 6.759], [13.166, 0.939, 13.019], [6.606, 7.243, 5.106], [0.178, 8.738, 9.818], [7.144, 8.559, 13.433], [13.327, 9.519, 3.134], [12.268, 7.513, 4.197], [10.938, 1.994, 2.23], [6.195, 4.967, 4.139], [7.428, 1.202, 2.481], [3.543, 10.258, 1.171], [8.954, 6.78, 5.757], [10.355, 1.884, 11.556], [11.564, 12.793, 8.933], [12.918, 12.545, 1.037], [1.25, 2.291, 0.828], [0.18, 5.339, 12.395], [6.942, 10.37, 7.072], [6.648, 12.741, 7.683], [4.133, 10.35, 9.07], [4.211, 12.742, 8.209], [2.631, 0.23, 0.481], [9.608, 0.214, 3.27], [8.437, 4.374, 5.114]], "Ga": [[2.611, 6.464, 1.427], [10.842, 2.784, 7.871], [3.137, 2.619, 5.994], [0.655, 4.119, 7.174], [4.387, 13.448, 4.541], [8.832, 5.747, 11.143], [8.539, 4.833, 1.189], [7.143, 7.702, 9.426], [12.776, 1.623, 5.698], [12.615, 10.142, 6.946]], "Se": [[9.428, 7.136, 9.323], [12.007, 3.962, 6.068], [3.178, 12.102, 6.117], [0.123, 5.368, 9.102], [2.556, 4.957, 6.009], [5.094, 2.406, 7.49], [10.709, 10.665, 8.375], [6.678, 10.146, 9.508], [0.947, 10.634, 8.542], [0.958, 7.481, 13.306], [10.877, 0.509, 6.8], [12.367, 7.789, 6.549], [9.988, 5.915, 13.189], [1.147, 1.671, 7.221], [13.023, 1.492, 3.342], [6.669, 6.043, 2.045], [3.361, 1.833, 3.739], [8.536, 3.37, 7.991], [3.824, 4.84, 0.162]], "Te": [[11.309, 8.869, 13.158], [5.066, 0.606, 11.081], [12.717, 4.966, 1.207], [5.408, 7.02, 7.497], [12.288, 2.594, 10.009], [8.914, 10.008, 12.267], [9.47, 13.258, 10.377], [1.16, 5.149, 3.17], [10.272, 12.463, 1.092], [6.36, 6.606, 11.722], [3.296, 6.948, 10.221], [9.704, 8.107, 3.631], [8.104, 2.438, 0.291], [5.15, 10.1, 12.636], [1.665, 13.512, 11.609], [8.214, 3.226, 10.527], [10.201, 4.465, 3.203], [12.895, 11.004, 12.395], [6.798, 0.382, 5.407], [12.72, 11.457, 4.722], [2.185, 9.193, 4.197], [5.264, 11.61, 2.722], [4.126, 2.977, 9.808]]}}, "run_times": ["a learned potential's quench at 0.5 K/ps in LAMMPS, 4 melts to a run, 4 runs (399 to 400 atoms): 5,647 to 7,575 s each on 4 vCPUs (AMD EPYC).", "a learned potential's quench of 6 small cells in LAMMPS (78 atoms): 193 s on 4 vCPUs (Intel Xeon).", "r²SCAN-D3 relaxation, 6 runs (78 to 82 atoms): 207 to 365 s each on 16 vCPUs (AMD EPYC, Intel Xeon).", "r²SCAN-D3 single point, 6 runs (78 to 82 atoms): 9 to 51 s each on 16 vCPUs (AMD EPYC, Intel Xeon).", "HSE06 single point, 6 runs (78 to 82 atoms): 29 to 51 s each on 16 vCPUs (AMD EPYC, Intel Xeon)."]}